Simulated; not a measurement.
{"formula": "Mg(AsF6)2", "space_group": "P-1", "property": "phonon spectrum", "method": {"name": "harmonic phonons by finite displacements in r²SCAN+rVV10", "program": "The DFT code for the forces and phonopy 4.13 for the interpolation, with our own scripts for the force constants and sums", "known_error": "In our tests of r²SCAN on insulators without moments, the highest optical frequency at Γ, without any longitudinal shift, was typically 1.3% from the measured one (91 crystals) and the entropy at 298 K 1.2% (62), with nine in ten within about 6 and 4%, but one soft polar mode was 30% too low."}, "notes": ["The force constants are from frozen waves at 8 distinct wavevectors, on a superlattice that is at least 9 Å across.", "The LO–TO splitting is from Born charges and ε∞ found by perturbation theory with r²SCAN.", "The optical frequencies at Γ are without the shift of the longitudinal modes.", "The sums over the modes are given whether or not the crystal survives to each temperature, and leave out anharmonicity and thermal expansion.", "An instability between the calculated wavevectors could be missed, as could a weak one to a uniform strain.", "The Debye temperature is that of a Debye spectrum with the same mean frequency, and can lie far from the usual one, which rests on the sound waves.", "The dispersion's lines are in the reciprocal axes of the conventional cell, and run from Γ up to the wave that doubles the primitive cell. A point with * is interpolated, which is least sure for the lowest branches, and can make a real mode imaginary. At ζ = 0 the longitudinal modes have their shift for that direction. On a superlattice under 10 Å across, a low mode with * can be off by half or more, as one was in our test of HfVGe.", "Wavevectors q are in the reciprocal axes of the conventional cell.", "The remaining notes are on the crystal's structure and ground state.", "The gap of a halide in r²SCAN+rVV10 is typically 25 to 35% too narrow, by our tests."], "caution": "Some of these results are doubtful; see the notes after them.", "values": {"has_imaginary_modes": false, "highest_frequency_cm-1": 794, "optical_frequencies_at_gamma_cm-1": [85, 96, 98, 105, 108, 117, 131, 140, 172, 233, 236, 245, 245, 260, 265, 290, 301, 319, 351, 355, 357, 365, 367, 371, 376, 387, 401, 407, 415, 418, 499, 511, 523, 536, 621, 657, 730, 732, 739, 741, 753, 775], "highest_longitudinal_frequency_at_gamma_cm-1": 794, "frequencies_at_zone_boundary_cm-1": {"q = (0, 0, 1/2)": [29, 38, 50, 72, 78, 94, 110, 114, 121, 123, 137, 167, 237, 242, 246, 246, 251, 267, 293, 305, 339, 353, 355, 362, 368, 368, 372, 373, 386, 402, 409, 416, 442, 499, 511, 523, 535, 657, 669, 730, 731, 741, 741, 778, 778], "q = (0, 1/2, 1/2)": [62, 73, 82, 85, 92, 110, 111, 117, 129, 135, 142, 146, 227, 240, 251, 252, 259, 270, 290, 300, 320, 350, 350, 362, 363, 363, 372, 379, 392, 399, 409, 425, 458, 504, 519, 526, 575, 622, 624, 734, 737, 755, 755, 765, 777], "q = (1/2, 1/2, 0)": [65, 76, 79, 96, 96, 105, 106, 110, 122, 127, 140, 153, 227, 241, 249, 256, 256, 264, 291, 303, 316, 351, 353, 359, 361, 367, 370, 371, 389, 406, 412, 423, 460, 503, 519, 531, 583, 620, 626, 740, 743, 747, 753, 763, 770], "q = (1/2, 0, 0)": [65, 75, 76, 91, 93, 104, 105, 118, 127, 130, 140, 147, 225, 241, 251, 254, 261, 266, 284, 306, 317, 349, 354, 357, 363, 364, 371, 380, 388, 411, 412, 431, 448, 510, 516, 533, 557, 627, 629, 734, 736, 748, 751, 772, 777], "q = (1/2, 1/2, 1/2)": [66, 72, 81, 91, 104, 108, 108, 112, 121, 124, 132, 153, 226, 244, 245, 256, 258, 266, 289, 305, 322, 350, 353, 354, 358, 369, 371, 376, 384, 411, 411, 420, 461, 502, 518, 530, 581, 611, 635, 737, 744, 744, 751, 760, 779], "q = (0, 1/2, 0)": [67, 72, 80, 81, 100, 106, 111, 118, 122, 138, 138, 147, 223, 245, 251, 255, 258, 273, 291, 300, 323, 345, 350, 360, 363, 366, 370, 377, 391, 399, 408, 427, 458, 504, 518, 526, 574, 619, 630, 733, 738, 746, 755, 763, 789], "q = (1/2, 0, 1/2)": [72, 74, 78, 90, 94, 103, 107, 117, 119, 127, 142, 151, 227, 245, 246, 250, 261, 266, 287, 308, 317, 346, 355, 356, 362, 364, 371, 381, 382, 413, 416, 428, 449, 510, 516, 533, 560, 627, 629, 732, 738, 746, 749, 774, 776]}, "dispersion_cm-1": {"(ζ, 0, 0)": {"ζ = 0": [0, 0, 0, 85, 96, 98, 105, 109, 117, 131, 140, 172, 233, 238, 245, 247, 260, 265, 297, 312, 329, 352, 357, 359, 365, 371, 376, 378, 387, 402, 415, 417, 437, 499, 511, 532, 555, 622, 657, 730, 734, 741, 745, 775, 791], "ζ = 1/4*": [37, 48, 73, 82, 92, 102, 110, 112, 120, 134, 139, 160, 235, 239, 243, 251, 257, 260, 300, 305, 324, 350, 354, 360, 365, 367, 375, 379, 383, 399, 412, 430, 444, 507, 510, 533, 559, 620, 647, 732, 735, 745, 750, 768, 787], "ζ = 1/2": [65, 75, 76, 91, 93, 104, 105, 118, 127, 130, 140, 147, 225, 241, 251, 254, 261, 266, 284, 306, 317, 349, 354, 357, 363, 364, 371, 380, 388, 411, 412, 431, 448, 510, 516, 533, 557, 627, 629, 734, 736, 748, 751, 772, 777]}, "(0, ζ, 0)": {"ζ = 0": [0, 0, 0, 85, 96, 98, 105, 108, 117, 131, 140, 172, 233, 236, 245, 253, 260, 265, 290, 306, 339, 353, 357, 362, 365, 371, 376, 387, 398, 401, 410, 415, 418, 499, 511, 531, 553, 628, 657, 730, 734, 741, 747, 775, 789], "ζ = 1/4*": [44, 47, 76, 81, 95, 99, 109, 114, 121, 126, 142, 160, 231, 241, 249, 252, 257, 268, 292, 303, 333, 347, 353, 361, 364, 368, 372, 380, 395, 399, 406, 420, 443, 502, 515, 527, 563, 623, 646, 732, 736, 746, 748, 768, 789], "ζ = 1/2": [67, 72, 80, 81, 100, 106, 111, 118, 122, 138, 138, 147, 223, 245, 251, 255, 258, 273, 291, 300, 323, 345, 350, 360, 363, 366, 370, 377, 391, 399, 408, 427, 458, 504, 518, 526, 574, 619, 630, 733, 738, 746, 755, 763, 789]}, "(0, 0, ζ)": {"ζ = 0": [0, 0, 0, 85, 96, 99, 105, 108, 117, 131, 140, 172, 233, 237, 245, 245, 260, 265, 290, 304, 337, 353, 357, 365, 366, 370, 371, 376, 387, 401, 409, 415, 442, 499, 511, 524, 536, 657, 669, 730, 732, 741, 741, 775, 781], "ζ = 1/4*": [20, 25, 32, 79, 87, 99, 107, 111, 119, 127, 138, 169, 235, 240, 243, 246, 257, 266, 292, 305, 338, 353, 357, 363, 366, 369, 370, 375, 387, 402, 409, 415, 442, 499, 511, 523, 536, 657, 669, 730, 732, 741, 741, 776, 780], "ζ = 1/2": [29, 38, 50, 72, 78, 94, 110, 114, 121, 123, 137, 167, 237, 242, 246, 246, 251, 267, 293, 305, 339, 353, 355, 362, 368, 368, 372, 373, 386, 402, 409, 416, 442, 499, 511, 523, 535, 657, 669, 730, 731, 741, 741, 778, 778]}}, "density_of_states": {"bin_width_cm-1": 40, "percent_of_modes": [1, 5, 13, 7, 0, 3, 10, 6, 7, 13, 5, 2, 4, 3, 2, 3, 1, 0, 9, 4]}, "mean_frequency_cm-1": 359, "mean_frequency_by_element_cm-1": {"Mg": 323, "As": 350, "F": 364}, "debye_temperature_of_the_mean_frequency_K": 689, "widest_gap_cm-1": 58, "branch_groups": [{"branches": 12, "range_cm-1": [0, 172], "kinetic_energy_percent": {"F": 77, "As": 21}}, {"branches": 6, "range_cm-1": [223, 273], "kinetic_energy_percent": {"F": 92}}, {"branches": 15, "range_cm-1": [284, 461], "kinetic_energy_percent": {"F": 73, "Mg": 15, "As": 13}}, {"branches": 4, "range_cm-1": [499, 583], "kinetic_energy_percent": {"F": 97}}, {"branches": 2, "range_cm-1": [611, 672], "kinetic_energy_percent": {"F": 89}}, {"branches": 6, "range_cm-1": [730, 794], "kinetic_energy_percent": {"F": 78, "As": 22}}], "zero_point_energy_meV_per_atom": 66.8, "vibrational_free_energy_meV_per_atom": {"50 K": 67, "100 K": 65, "200 K": 54, "298 K": 37, "600 K": -53, "1000 K": -227}, "vibrational_entropy_J_per_K_mol_atoms": {"50 K": 1.9, "100 K": 5.8, "200 K": 13.7, "298 K": 20.5, "600 K": 35.4, "1000 K": 47.5}, "isochoric_heat_capacity_J_per_K_mol_atoms": {"50 K": 3.6, "100 K": 8.1, "200 K": 15.1, "298 K": 19.0, "600 K": 23.0, "1000 K": 24.2}, "isochoric_specific_heat_at_298_K_J_per_g_K": 0.707, "mean_on_site_force_constant_N_per_m": {"Mg": 167, "As": 839, "F": 199}, "rms_displacement_along_one_axis_at_298_K_Å": {"Mg": 0.103, "As": 0.099, "F": 0.128}, "rms_displacement_along_one_axis_at_0_K_Å": {"Mg": 0.053, "As": 0.039, "F": 0.064}, "rms_displacement_by_axis_at_298_K_Å": {"Mg": {"a": 0.102, "b": 0.094, "c": 0.113}, "As": {"a": 0.101, "b": 0.091, "c": 0.105}, "F": {"a": 0.13, "b": 0.122, "c": 0.134}}}, "structure": {"cell": {"a": 4.818, "b": 5.165, "c": 8.346, "alpha": 74.37, "beta": 89.49, "gamma": 62.41}, "sites": [["Mg", "1a", 0, 0, 0], ["As", "2i", 0.2638, 0.5054, 0.7395], ["F", "2i", 0.0197, 0.2743, 0.427], ["F", "2i", 0.0168, 0.7229, 0.8689], ["F", "2i", 0.0825, 0.2668, 0.8056], ["F", "2i", 0.4407, 0.7292, 0.7091], ["F", "2i", 0.4651, 0.7361, 0.0679], ["F", "2i", 0.4865, 0.7393, 0.3595]], "relaxed_in": "r²SCAN+rVV10", "starting_structure": "a guess, made by putting other elements into another crystal's structure, and relaxing or resizing it with learned potentials"}, "ground_state": {"method": "r²SCAN+rVV10", "program": "dft", "energy_above_hull_meV_per_atom": 0, "magnetic_order": "none"}, "notes_on_the_results": {"notes": ["The zone's boundary is listed only where a wave doubles the cell. The softest mode there has 57% of its kinetic energy on F and 37% on As.", "The displacements are rough, since they rest on long waves that slide layers, chains or molecules past one another."]}, "run_times": {"this_property": ["r²SCAN+rVV10 single point, 217 runs: from 6 s (15 atoms, 96 k-points) to 18 s (30 atoms, 48 k-points) on 16 vCPUs (AMD EPYC), summing to 42 min.", "r²SCAN DFPT permittivity and Born charges with their ground state (15 atoms, 60 k-points, further k-points of its own for the field's response): 15 s on 16 vCPUs (AMD EPYC).", "phonopy, phonon spectrum and thermal properties from given force constants (15 atoms): 9 s on 4 vCPUs (AMD EPYC).", "phonopy, phonon density of states from given force constants (15 atoms): 5 s on 4 vCPUs (AMD EPYC).", "phonopy, phonon dispersion from given force constants (15 atoms): 2 s on 4 vCPUs (AMD EPYC).", "Together these used 11 vCPU-hours."]}}